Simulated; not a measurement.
{"material": "I-42m Cu₂CdSnTe₄(001) on Fm-3m Mg₂Ge(110)", "family": "junctions of semiconductors and insulators", "design": {"substrate": "Mg2Ge", "film": "Cu2CdSnTe4", "fit": 1}, "method": "One abrupt interface between two stoichiometric slabs in vacuum, at 0 K, with the film strained to the substrate. Indices are on the axes of each space group's standard setting. Each crystal was relaxed beforehand in r²SCAN+rVV10 in VASP. The learned potential PET-MAD ranked its faces and endings, and with D3 chose the arrangement, and but for magnetic metals and some other magnets set the film's thinning and inner displacements and each slab's far face, which DFT holds as they are. r²SCAN+rVV10 in our DFT code (PAW, 480 eV, dipole correction) relaxed up to 6 Å on each side of the interface, and the same atoms of each slab alone, for up to three pairs of endings. The values are those of the pair with the highest work of separation less the cost of its two cuts, which is the potential's less what the bare slabs gain in DFT. Band edges are those of the unstrained bulk crystals in HSE06, plus any spin–orbit shift from r²SCAN in VASP, lined up by the atoms' potentials in each slab's middle, and followed to the interface along any field there.", "check_against_measurements": {"summary": "The valence offsets were compared with published measurements on 103 pairs, whatever face was measured, and the conduction offsets on 40, many of them derived from measured gaps. They were 0.91 and 0.93 eV off (root mean square). Half of the valence offsets were within 0.38 eV, but 19 missed by over 1 eV, and the worst by 3.9 eV. Sorted afterwards, those with a face that is said to be made neutral by a partly filled plane, or with a warning of a field, did no better than predicting no change, and those with a gap of over 6 eV were about 1.2 eV off. The work and the dipole are unchecked. About a fifth of the library was added after this comparison: most of its magnets, ordered alloys and semimetals, every crystal of over 24 atoms, and those with Pr, Nd or a noble gas.", "properties": {"valence offset": {"bar": "missed, with a mean error in a change of 0.92 eV, against a bar of 0.35 and 1.76 for predicting no change", "least_change_taken_as_resolved": "0.95 eV"}, "conduction offset": {"bar": "missed, with a mean error in a change of 0.70 eV, against a bar of 0.35 and 1.42 for predicting no change", "least_change_taken_as_resolved": "0.95 eV"}}}, "warnings": ["Spin–orbit coupling may close or invert Cu₂CdSnTe₄'s gap, which these edges don't allow for, so they may be out by a few tenths of an eV.", "Nothing tests how far the two crystals would react in time, or whether this interface could be grown. Other faces, endings or oxygen contents can give very different values."], "caution": "Some of these results are doubtful; see the notes after them.", "substrate": {"formula": "Mg2Ge", "space_group": "Fm-3m", "lattice_lengths_A": [6.343, 6.343, 6.343], "face": "(110)", "cells_in_the_ending": 1, "outer_planes_before_relaxing": "Mg₂Ge, Mg₂Ge at 2.2 Å", "on_the_relaxed_bare_face": "each element's outermost atom lies at a depth of 0.0 Å for Ge and 0.1 Å for Mg", "hse06_gap_eV": 0.42, "r2scan_rvv10_gap_without_spin_orbit_coupling_eV": 0.39, "spin_orbit_coupling_included": true, "bare_ionisation_energy_eV": 4.12, "bare_electron_affinity_eV": 3.7}, "film": {"formula": "Cu2CdSnTe4", "space_group": "I-42m", "lattice_lengths_A": [6.214, 6.214, 12.35], "face": "(001)", "cells_in_the_ending": 1, "outer_planes_before_relaxing": "Cu, Te₂ at 1.3 Å (the cut goes through a plane of Cu₂, and leaves it partly filled, with Cu)", "on_the_relaxed_bare_face": "each element's outermost atom lies at a depth of 0.0 Å for Cu, 0.0 Å for Te, 1.6 Å for Cd and 1.8 Å for Sn", "note": "The lattice lengths are the unstrained crystal's, and the bare levels the strained film's.", "hse06_gap_eV": 0.51, "r2scan_rvv10_gap_without_spin_orbit_coupling_eV": 0.17, "spin_orbit_coupling_included": true, "bare_ionisation_energy_eV": 4.82, "bare_electron_affinity_eV": 4.31}, "fit": "3 cells of Cu₂CdSnTe₄(001) on 4 of Mg₂Ge(110), with [1-10] along [1-10], in 113.8 Å² and 216 atoms; the film is strained by +2.1% and −3.8% in the plane and +1.1% along its normal", "values": {"valence_offset_eV": -0.18, "conduction_offset_eV": -0.09, "work_of_separation_J_per_m2": 0.81, "shortest_distance_across_A": 2.37, "interface_dipole_eV": 0.52, "alignment": "between types I and II, as the two conduction edges are nearly level"}, "standard_errors": {}, "definitions": {"valence_offset_eV": "The film's valence edge less the substrate's.", "conduction_offset_eV": "The film's conduction edge less the substrate's.", "work_of_separation_J_per_m2": "The energy to part the interface into two relaxed slabs, with the film still strained.", "shortest_distance_across_A": "The shortest distance between an atom of the substrate and one of the film.", "interface_dipole_eV": "How far joining raises the film's levels against the substrate's, from where a common vacuum level puts them."}, "search": ["the learned potential PET-MAD, with D3's dispersion, relaxed 32 placings, and has a work of separation of 0.97 J/m² for this one", "Mg₂Ge ends, before relaxing and in one cell of its face, in Mg₂Ge, Mg₂Ge at 2.2 Å", "Cu₂CdSnTe₄ ends, before relaxing and in one cell of its face, in Cu, Te₂ at 1.3 Å (the cut goes through a plane of Cu₂, and leaves it partly filled, with Cu)"], "other_endings": [], "bonding": "shortest distance across 2.37 Å (Cu–Ge, the film's atom first); contacts within 1.17 times their covalent radii and 0.7 Å of both atoms' shortest: Cu–Ge 2.6 per nm² at 2.37–2.48 Å, Cu–Mg 4.4 per nm² at 2.57–2.85 Å, Te–Mg 8.8 per nm² at 2.77–3.13 Å, Te–Ge 0.9 per nm² at 2.79 Å", "structure": {"cell_A": [[-8.97, 0.0, 0.0], [-4.485, -12.685, 0.0], [0.0, 0.0, 60.48]], "symbols": "Mg Mg Ge Mg Mg Ge Mg Mg Ge Mg Mg Ge Mg Mg Ge Mg Mg Ge Mg Mg Ge Mg Mg Ge Mg Mg Ge Mg Mg Ge Mg Mg Ge Mg Mg Ge Mg Mg Ge Mg Mg Ge Mg Mg Ge Mg Mg Ge Mg Mg Ge Mg Mg Ge Mg Mg Ge Mg Mg Ge Mg Mg Ge Mg Mg Ge Mg Mg Ge Mg Mg Ge Mg Mg Ge Mg Mg Ge Mg Mg Ge Mg Mg Ge Mg Mg Ge Mg Mg Ge Mg Mg Ge Mg Mg Ge Mg Mg Ge Mg Mg Ge Mg Mg Ge Mg Mg Ge Mg Mg Ge Mg Mg Ge Mg Mg Ge Mg Mg Ge Cu Te Te Cd Sn Te Te Cu Cu Te Te Cd Sn Te Te Cu Cu Te Te Cd Sn Te Te Cu Cu Te Te Cd Sn Te Te Cu Cu Te Te Cd Sn Te Te Cu Cu Te Te Cd Sn Te Te Cu Cu Te Te Cd Sn Te Te Cu Cu Te Te Cd Sn Te Te Cu Cu Te Te Cd Sn Te Te Cu Cu Te Te Cd Sn Te Te Cu Cu Te Te Cd Sn Te Te Cu Cu Te Te Cd Sn Te Te Cu", "substrate_atoms": 120, "positions_from_the_learned_potential_A": [[-8.97, -1.71, 7.8], [-8.97, -4.63, 7.8], [-6.73, -3.17, 7.71], [-6.73, -4.73, 9.96], [-6.73, -1.61, 9.95], [-8.97, -6.34, 9.92], [-8.97, -1.59, 12.22], [-8.97, -4.76, 12.22], [-6.73, -3.17, 12.22], [-6.73, -4.76, 14.46], [-6.73, -1.59, 14.46], [-8.97, -6.34, 14.46], [-8.97, -1.59, 16.71], [-8.97, -4.76, 16.71], [-6.73, -3.17, 16.71], [-6.73, -4.76, 18.95], [-6.73, -1.59, 18.95], [-8.97, -6.34, 18.95], [-8.97, -1.59, 21.19], [-8.97, -4.76, 21.19], [-6.73, -3.17, 21.19], [-6.73, -4.78, 23.44], [-6.72, -1.57, 23.41], [-8.97, -6.35, 23.41], [-8.92, -1.56, 25.57], [-9.02, -4.75, 25.68], [-6.75, -3.17, 25.65], [-6.72, -4.88, 27.74], [-6.84, -1.7, 28.06], [-9.08, -6.3, 27.82], [-4.48, -1.71, 7.8], [-4.48, -4.63, 7.8], [-2.24, -3.17, 7.71], [-2.24, -4.73, 9.96], [-2.24, -1.61, 9.95], [-4.48, -6.34, 9.92], [-4.48, -1.59, 12.22], [-4.48, -4.76, 12.22], [-2.24, -3.17, 12.22], [-2.24, -4.76, 14.46], [-2.24, -1.59, 14.46], [-4.48, -6.34, 14.46], [-4.48, -1.59, 16.71], [-4.48, -4.76, 16.71], [-2.24, -3.17, 16.71], [-2.24, -4.76, 18.95], [-2.24, -1.59, 18.95], [-4.48, -6.34, 18.95], [-4.48, -1.59, 21.19], [-4.48, -4.76, 21.19], [-2.24, -3.17, 21.19], [-2.25, -4.77, 23.43], [-2.25, -1.57, 23.44], [-4.48, -6.36, 23.37], [-4.52, -1.67, 25.68], [-4.48, -4.8, 25.63], [-2.25, -3.15, 25.66], [-2.36, -4.86, 27.95], [-1.96, -1.66, 27.86], [-4.54, -6.32, 27.79], [-8.97, -8.06, 7.8], [-8.97, -10.97, 7.8], [-6.73, -9.51, 7.71], [-6.73, -11.07, 9.96], [-6.73, -7.95, 9.95], [-8.97, -12.68, 9.92], [-8.97, -7.93, 12.22], [-8.97, -11.1, 12.22], [-6.73, -9.51, 12.22], [-6.73, -11.1, 14.46], [-6.73, -7.93, 14.46], [-4.48, 0.0, 14.46], [-8.97, -7.93, 16.71], [-8.97, -11.1, 16.71], [-6.73, -9.51, 16.71], [-6.73, -11.1, 18.95], [-6.73, -7.93, 18.95], [-8.97, -12.68, 18.95], [-8.97, -7.93, 21.19], [-8.97, -11.1, 21.19], [-6.73, -9.51, 21.19], [-6.73, -11.1, 23.47], [-6.74, -7.94, 23.47], [-8.97, -12.68, 23.46], [-8.98, -7.92, 25.73], [-8.95, -11.06, 25.72], [-6.72, -9.54, 25.79], [-6.61, -11.23, 28.15], [-6.73, -7.82, 27.97], [-4.33, -0.1, 27.85], [-4.48, -8.06, 7.8], [-4.48, -10.97, 7.8], [-11.21, -9.51, 7.71], [-11.21, -11.07, 9.96], [-11.21, -7.95, 9.95], [-13.45, -12.68, 9.92], [-4.48, -7.93, 12.22], [-4.48, -11.1, 12.22], [-11.21, -9.51, 12.22], [-11.21, -11.1, 14.46], [-11.21, -7.93, 14.46], [0.0, 0.0, 14.46], [-4.48, -7.93, 16.71], [-4.48, -11.1, 16.71], [-11.21, -9.51, 16.71], [-11.21, -11.1, 18.95], [-11.21, -7.93, 18.95], [-4.48, -12.68, 18.95], [-4.48, -7.93, 21.19], [-4.48, -11.1, 21.19], [-11.21, -9.51, 21.19], [-11.21, -11.09, 23.46], [-11.2, -7.94, 23.45], [-4.49, -12.67, 23.37], [-4.49, -7.91, 25.69], [-4.47, -11.09, 25.66], [-11.2, -9.52, 25.7], [-11.17, -11.11, 27.96], [-11.33, -7.83, 27.95], [-8.87, -0.03, 27.73], [-6.81, -9.82, 52.75], [-9.24, -9.86, 52.76], [-8.86, -5.57, 52.77], [-9.05, -7.71, 50.95], [-4.57, -7.72, 50.94], [-6.79, -7.71, 49.22], [-11.32, -7.7, 49.22], [-6.82, -5.59, 47.79], [-6.82, -9.82, 47.8], [-9.06, -5.61, 46.52], [-9.05, -9.82, 46.52], [-4.56, -7.71, 44.68], [-9.05, -7.71, 44.7], [-11.27, -7.7, 42.98], [-6.83, -7.71, 42.98], [-6.82, -9.82, 41.55], [-6.82, -5.6, 41.56], [-9.06, -9.83, 40.27], [-9.05, -5.59, 40.27], [-9.05, -7.71, 38.44], [-4.57, -7.71, 38.45], [-6.78, -7.7, 36.73], [-11.32, -7.71, 36.74], [-6.82, -5.59, 35.3], [-6.82, -9.82, 35.31], [-9.04, -5.59, 34.03], [-9.1, -9.53, 34.04], [-4.63, -7.92, 32.08], [-9.58, -7.53, 31.94], [-11.75, -9.28, 30.26], [-7.05, -8.34, 30.72], [-7.87, -6.1, 29.86], [-6.81, -1.36, 52.75], [-9.24, -1.41, 52.76], [-4.38, -9.79, 52.77], [-4.57, -11.94, 50.95], [-9.05, -11.95, 50.94], [-11.27, -11.94, 49.22], [-6.83, -11.93, 49.22], [-11.3, -9.82, 47.79], [-6.82, -1.37, 47.8], [-4.58, -9.83, 46.52], [-9.05, -1.36, 46.52], [-9.05, -11.94, 44.68], [-4.57, -11.94, 44.7], [-6.78, -11.93, 42.98], [-11.32, -11.94, 42.98], [-6.82, -1.37, 41.55], [-11.3, -9.82, 41.56], [-9.06, -1.38, 40.27], [-4.57, -9.82, 40.27], [-4.56, -11.94, 38.44], [-9.05, -11.94, 38.45], [-11.27, -11.93, 36.73], [-6.83, -11.94, 36.74], [-11.3, -9.82, 35.3], [-6.82, -1.37, 35.31], [-4.56, -9.9, 34.11], [-9.07, -1.38, 34.11], [-8.78, -11.8, 32.58], [-12.74, -12.0, 32.36], [-6.36, -11.84, 31.05], [-5.7, -0.12, 30.23], [-4.26, -11.29, 29.64], [-2.32, -5.59, 52.75], [-4.75, -5.64, 52.76], [-4.38, -1.34, 52.77], [-4.57, -3.48, 50.95], [-9.05, -3.49, 50.94], [-2.31, -3.48, 49.22], [-6.83, -3.48, 49.22], [-2.33, -1.37, 47.79], [-2.33, -5.6, 47.8], [-4.58, -1.38, 46.52], [-4.57, -5.59, 46.52], [-9.05, -3.48, 44.68], [-4.57, -3.48, 44.7], [-6.78, -3.48, 42.98], [-2.35, -3.48, 42.98], [-2.33, -5.59, 41.55], [-2.33, -1.37, 41.56], [-4.58, -5.61, 40.27], [-4.57, -1.36, 40.27], [-4.56, -3.48, 38.44], [-9.05, -3.48, 38.45], [-2.3, -3.48, 36.73], [-6.83, -3.48, 36.74], [-2.33, -1.37, 35.3], [-2.33, -5.6, 35.31], [-4.58, -1.47, 34.06], [-4.55, -5.68, 33.87], [-9.21, -3.45, 32.27], [-4.73, -3.5, 32.06], [-7.1, -3.7, 30.33], [-2.37, -3.32, 30.35], [-3.3, -0.96, 29.95]], "relaxed_positions_A": [[-8.97, -1.71, 7.8], [-8.97, -4.63, 7.8], [-6.73, -3.17, 7.71], [-6.73, -4.73, 9.96], [-6.73, -1.61, 9.95], [-8.97, -6.34, 9.92], [-8.97, -1.59, 12.22], [-8.97, -4.76, 12.22], [-6.73, -3.17, 12.22], [-6.73, -4.76, 14.46], [-6.73, -1.59, 14.46], [-8.97, -6.34, 14.46], [-8.97, -1.59, 16.71], [-8.97, -4.76, 16.71], [-6.73, -3.17, 16.71], [-6.73, -4.76, 18.95], [-6.73, -1.59, 18.95], [-8.97, -6.34, 18.95], [-8.97, -1.59, 21.19], [-8.97, -4.76, 21.19], [-6.73, -3.17, 21.19], [-6.73, -4.78, 23.44], [-6.72, -1.57, 23.42], [-8.97, -6.35, 23.42], [-8.92, -1.55, 25.6], [-9.0, -4.74, 25.67], [-6.75, -3.17, 25.68], [-6.71, -4.86, 27.77], [-6.8, -1.67, 28.07], [-9.07, -6.28, 27.85], [-4.48, -1.71, 7.8], [-4.48, -4.63, 7.8], [-2.24, -3.17, 7.71], [-2.24, -4.73, 9.96], [-2.24, -1.61, 9.95], [-4.48, -6.34, 9.92], [-4.48, -1.59, 12.22], [-4.48, -4.76, 12.22], [-2.24, -3.17, 12.22], [-2.24, -4.76, 14.46], [-2.24, -1.59, 14.46], [-4.48, -6.34, 14.46], [-4.48, -1.59, 16.71], [-4.48, -4.76, 16.71], [-2.24, -3.17, 16.71], [-2.24, -4.76, 18.95], [-2.24, -1.59, 18.95], [-4.48, -6.34, 18.95], [-4.48, -1.59, 21.19], [-4.48, -4.76, 21.19], [-2.24, -3.17, 21.19], [-2.24, -4.78, 23.43], [-2.25, -1.57, 23.44], [-4.48, -6.36, 23.39], [-4.52, -1.68, 25.69], [-4.48, -4.79, 25.63], [-2.24, -3.17, 25.67], [-2.36, -4.84, 27.96], [-1.99, -1.63, 27.86], [-4.53, -6.3, 27.83], [-8.97, -8.06, 7.8], [-8.97, -10.97, 7.8], [-6.73, -9.51, 7.71], [-6.73, -11.07, 9.96], [-6.73, -7.95, 9.95], [-8.97, -12.68, 9.92], [-8.97, -7.93, 12.22], [-8.97, -11.1, 12.22], [-6.73, -9.51, 12.22], [-6.73, -11.1, 14.46], [-6.73, -7.93, 14.46], [-4.48, 0.0, 14.46], [-8.97, -7.93, 16.71], [-8.97, -11.1, 16.71], [-6.73, -9.51, 16.71], [-6.73, -11.1, 18.95], [-6.73, -7.93, 18.95], [-8.97, -12.68, 18.95], [-8.97, -7.93, 21.19], [-8.97, -11.1, 21.19], [-6.73, -9.51, 21.19], [-6.73, -11.09, 23.48], [-6.73, -7.94, 23.47], [-8.97, -12.68, 23.47], [-8.96, -7.92, 25.72], [-8.95, -11.07, 25.75], [-6.72, -9.53, 25.79], [-6.63, -11.2, 28.14], [-6.72, -7.82, 27.96], [-4.33, -0.11, 27.87], [-4.48, -8.06, 7.8], [-4.48, -10.97, 7.8], [-11.21, -9.51, 7.71], [-11.21, -11.07, 9.96], [-11.21, -7.95, 9.95], [-13.45, -12.68, 9.92], [-4.48, -7.93, 12.22], [-4.48, -11.1, 12.22], [-11.21, -9.51, 12.22], [-11.21, -11.1, 14.46], [-11.21, -7.93, 14.46], [0.0, 0.0, 14.46], [-4.48, -7.93, 16.71], [-4.48, -11.1, 16.71], [-11.21, -9.51, 16.71], [-11.21, -11.1, 18.95], [-11.21, -7.93, 18.95], [-4.48, -12.68, 18.95], [-4.48, -7.93, 21.19], [-4.48, -11.1, 21.19], [-11.21, -9.51, 21.19], [-11.2, -11.09, 23.46], [-11.2, -7.94, 23.46], [-4.48, -12.67, 23.39], [-4.49, -7.91, 25.7], [-4.46, -11.1, 25.68], [-11.19, -9.52, 25.73], [-11.16, -11.13, 27.99], [-11.31, -7.83, 27.94], [-8.86, -0.05, 27.76], [-6.81, -9.81, 52.79], [-9.24, -9.86, 52.8], [-8.86, -5.56, 52.81], [-9.06, -7.7, 50.99], [-4.57, -7.71, 50.98], [-6.79, -7.7, 49.26], [-11.32, -7.69, 49.26], [-6.82, -5.58, 47.83], [-6.82, -9.81, 47.84], [-9.06, -5.6, 46.56], [-9.06, -9.81, 46.56], [-4.57, -7.7, 44.72], [-9.05, -7.7, 44.74], [-11.27, -7.7, 43.02], [-6.84, -7.7, 43.02], [-6.82, -9.81, 41.59], [-6.82, -5.59, 41.6], [-9.06, -9.82, 40.31], [-9.06, -5.58, 40.32], [-9.05, -7.7, 38.48], [-4.57, -7.7, 38.49], [-6.79, -7.7, 36.77], [-11.32, -7.7, 36.78], [-6.82, -5.58, 35.34], [-6.82, -9.81, 35.35], [-9.04, -5.6, 34.08], [-9.1, -9.5, 34.09], [-4.68, -7.9, 32.11], [-9.62, -7.52, 31.97], [-11.84, -9.26, 30.26], [-7.08, -8.34, 30.7], [-7.89, -6.07, 29.89], [-6.81, -1.35, 52.79], [-9.24, -1.4, 52.8], [-4.38, -9.78, 52.81], [-4.57, -11.93, 50.99], [-9.06, -11.94, 50.98], [-11.28, -11.93, 49.26], [-6.83, -11.92, 49.26], [-11.3, -9.81, 47.83], [-6.82, -1.36, 47.84], [-4.58, -9.82, 46.56], [-9.06, -1.35, 46.56], [-9.05, -11.93, 44.72], [-4.57, -11.93, 44.74], [-6.79, -11.92, 43.02], [-11.32, -11.93, 43.02], [-6.82, -1.36, 41.59], [-11.3, -9.81, 41.6], [-9.06, -1.37, 40.31], [-4.57, -9.81, 40.32], [-4.57, -11.93, 38.48], [-9.05, -11.93, 38.49], [-11.27, -11.92, 36.77], [-6.84, -11.93, 36.78], [-11.3, -9.81, 35.34], [-6.82, -1.36, 35.35], [-4.57, -9.87, 34.14], [-9.06, -1.33, 34.14], [-8.76, -11.76, 32.61], [-12.73, -11.95, 32.36], [-6.38, -11.87, 31.06], [-5.71, -0.09, 30.3], [-4.33, -11.24, 29.61], [-2.33, -5.58, 52.79], [-4.76, -5.63, 52.8], [-4.38, -1.33, 52.81], [-4.57, -3.47, 50.99], [-9.06, -3.48, 50.98], [-2.31, -3.47, 49.26], [-6.83, -3.47, 49.26], [-2.33, -1.36, 47.83], [-2.33, -5.59, 47.84], [-4.58, -1.37, 46.56], [-4.57, -5.58, 46.56], [-9.05, -3.47, 44.72], [-4.57, -3.47, 44.74], [-6.79, -3.47, 43.02], [-2.35, -3.47, 43.02], [-2.33, -5.58, 41.59], [-2.33, -1.36, 41.6], [-4.58, -5.6, 40.31], [-4.57, -1.35, 40.32], [-4.57, -3.47, 38.48], [-9.05, -3.47, 38.49], [-2.3, -3.47, 36.77], [-6.84, -3.47, 36.78], [-2.33, -1.36, 35.34], [-2.33, -5.59, 35.35], [-4.58, -1.44, 34.12], [-4.56, -5.68, 33.92], [-9.25, -3.43, 32.36], [-4.77, -3.49, 32.15], [-7.09, -3.72, 30.42], [-2.45, -3.35, 30.44], [-3.34, -1.0, 29.96]], "largest_force_eV_per_A": 0.022}, "notes_on_the_results": {"known_limit": "Our DFT code often warns that a k-mesh, which is shifted off Γ, lacks the crystal's symmetry. For 107 bulk crystals with that warning, the HSE06 gaps were within 0.1 eV of VASP's. Its effect on the slabs is untested. ", "warnings": ["Cu₂CdSnTe₄'s bare levels, and so the dipole, are those of its partly filled plane, and may be far from a real surface's. So may the line-up, where the crystals hardly bond.", "The joined cell has rearranged, moving an atom of Cu in Cu₂CdSnTe₄ by 2.5 Å, and another search could end elsewhere.", "Alone, the slab of Cu₂CdSnTe₄ has rearranged, moving an atom of Cu by 1.4 Å. Its bare levels are that slab's, and the work is measured against it."]}, "run_times": ["structure search with the learned potential PET-MAD and D3 (216 atoms): 406 s on 16 vCPUs (AMD EPYC).", "r²SCAN+rVV10 potentials and edges of a bulk crystal in our DFT code, 2 runs (3 to 8 atoms): 4 to 8 s each on 16 vCPUs (AMD EPYC).", "HSE06 band edges of a bulk crystal in our DFT code, 2 runs (3 to 8 atoms): 9 to 22 s each on 16 vCPUs (AMD EPYC, Intel Xeon).", "r²SCAN+rVV10 relaxation of a slab in our DFT code, 3 runs (96 to 216 atoms): 58 to 1,379 s each on 16 vCPUs (AMD EPYC, Intel Xeon).", "r²SCAN+rVV10 single point of a slab in our DFT code (216 atoms): 534 s on 60 vCPUs (Intel Xeon).", "r²SCAN+rVV10 single point of a slab in our DFT code, 2 runs (96 to 120 atoms): 94 to 177 s each on 16 vCPUs (AMD EPYC, Intel Xeon)."]}